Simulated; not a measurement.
{"material": "amorphous Si₂₀Se₅₂S₂₈", "family": "chalcogenide glasses", "design": {"Ge": 0, "As": 0, "Sb": 0, "Si": 20, "Ga": 0, "chalcogens": {"Se": 65, "S": 35}}, "nominal_atomic_percent": {"Si": 20, "Se": 52.0, "S": 28.0}, "method": "One small cell of this glass, which a learned potential quenched from the melt. r²SCAN-D3 in the DFT code relaxed the atoms without spin, in a cell whose volume the potential had set, and HSE06 was run on the result. A gap lies between a cell's highest filled and lowest empty levels at Γ. The gap without tail states leaves about four orbitals per hundred atoms out of each band. The formation energy is from the elements' crystals, with no correction. The quench is many orders of magnitude faster than any real melt's, and the glass has no hydrogen or pores, so a deposited film may be denser or lighter. This composition may crystallise or unmix when it is really melted. In tests r²SCAN-D3 lowered the potential's resting cells by 20 to 75 meV/atom, so the potential's structures are approximate.", "check_against_measurements": "None of these values has been checked against measurements.", "atoms_in_the_cell": {"S": 22, "Se": 41, "Si": 16}, "shows_crystalline_order": false, "formation_energy_ev_per_atom": -0.266, "r2scan_gap_ev": 1.851, "r2scan_gap_without_tail_states_ev": 2.179, "hse06_gap_ev": 2.527, "hse06_gap_without_tail_states_ev": 2.886, "relaxation": {"converged": true, "steps": 32, "energy_change_ev": -3.644, "largest_force_left_ev_per_angstrom": 0.05}, "structure_from_the_learned_potential": {"cubic_cell_side_angstrom": 13.623, "positions_angstrom": {"S": [[4.326, 2.983, 4.836], [10.667, 6.665, 9.335], [13.211, 6.07, 3.689], [5.951, 9.028, 4.687], [9.078, 0.669, 8.666], [11.478, 7.722, 0.225], [9.047, 12.328, 0.573], [9.677, 6.966, 13.149], [4.864, 6.256, 11.153], [10.552, 1.546, 12.618], [9.659, 9.61, 7.92], [1.591, 4.721, 6.173], [6.479, 5.886, 5.259], [11.848, 4.782, 6.905], [11.254, 0.948, 2.099], [12.42, 12.209, 13.473], [5.071, 10.509, 1.749], [0.246, 0.128, 10.153], [4.304, 9.657, 9.694], [3.892, 12.056, 12.67], [4.103, 9.746, 7.636], [10.881, 10.403, 4.71]], "Se": [[3.427, 6.552, 3.627], [3.703, 7.602, 7.212], [11.689, 12.049, 5.98], [6.466, 0.962, 11.553], [0.692, 2.079, 11.032], [5.954, 11.27, 12.275], [9.403, 5.367, 2.833], [2.017, 3.602, 2.445], [4.719, 4.558, 8.161], [11.462, 11.103, 11.806], [8.767, 8.98, 2.325], [5.979, 1.028, 7.272], [3.53, 5.108, 12.448], [5.761, 0.421, 1.527], [11.116, 8.935, 2.017], [2.512, 1.736, 7.884], [8.436, 3.877, 7.191], [8.781, 3.593, 1.367], [7.141, 7.061, 8.695], [12.96, 8.36, 6.808], [1.474, 8.1, 12.103], [6.849, 6.218, 12.17], [1.326, 13.493, 5.581], [12.631, 2.802, 4.271], [12.542, 0.538, 8.411], [4.789, 12.456, 4.79], [5.904, 11.174, 9.936], [5.209, 1.833, 13.354], [9.149, 11.181, 12.296], [2.752, 2.729, 10.041], [10.813, 1.883, 9.301], [7.038, 2.997, 10.521], [2.579, 6.867, 0.119], [2.361, 10.042, 4.131], [2.212, 13.106, 2.014], [12.443, 4.208, 0.615], [13.027, 12.978, 4.297], [6.394, 6.553, 0.852], [9.618, 7.074, 5.713], [13.445, 6.601, 11.358], [0.643, 6.019, 9.229]], "Si": [[7.568, 2.178, 8.449], [4.85, 7.273, 5.253], [10.801, 13.516, 0.316], [4.406, 2.656, 6.965], [2.612, 12.32, 4.13], [2.828, 4.468, 4.425], [4.597, 10.4, 3.823], [8.579, 6.935, 1.376], [12.378, 6.52, 8.044], [6.678, 5.316, 7.282], [4.203, 12.39, 1.137], [10.802, 2.63, 0.846], [13.242, 4.719, 5.336], [9.239, 7.513, 7.952], [13.447, 4.186, 2.663], [10.81, 8.942, 6.244]]}}, "structure_relaxed_by_dft": {"cubic_cell_side_angstrom": 13.623, "positions_angstrom": {"S": [[4.436, 3.208, 5.056], [10.647, 6.163, 9.43], [13.312, 6.146, 3.55], [5.991, 9.225, 4.587], [8.861, 0.637, 8.256], [11.899, 7.589, 0.586], [9.273, 12.243, 0.049], [10.134, 7.045, 13.244], [5.223, 5.886, 11.886], [10.792, 1.562, 12.486], [9.967, 9.494, 8.608], [1.679, 4.889, 6.053], [6.494, 6.127, 5.576], [11.984, 4.712, 6.802], [11.706, 0.625, 1.823], [12.665, 12.044, 13.015], [4.977, 10.458, 1.539], [13.295, 13.495, 9.995], [3.172, 10.963, 8.858], [3.199, 11.662, 12.584], [3.309, 10.179, 7.044], [10.919, 10.406, 5.28]], "Se": [[3.75, 6.651, 3.598], [3.71, 7.929, 7.27], [11.557, 12.148, 6.565], [6.797, 0.825, 11.485], [0.961, 1.322, 11.051], [5.007, 10.64, 11.738], [9.869, 5.15, 2.816], [2.261, 3.793, 2.365], [4.667, 4.821, 8.473], [11.587, 10.679, 11.585], [9.551, 8.616, 2.869], [5.539, 1.183, 7.652], [3.173, 5.427, 12.568], [5.237, 0.453, 1.105], [11.328, 9.469, 1.512], [2.148, 2.469, 7.961], [8.229, 3.93, 7.218], [9.18, 3.283, 1.554], [7.223, 7.133, 9.132], [13.092, 8.212, 7.253], [1.459, 8.525, 11.774], [6.578, 5.06, 13.374], [1.446, 13.285, 5.622], [12.795, 2.862, 4.119], [12.461, 1.028, 8.296], [4.608, 12.595, 4.348], [5.146, 11.716, 9.7], [4.793, 1.369, 12.612], [9.563, 11.893, 11.504], [2.941, 1.17, 9.844], [10.508, 1.962, 9.09], [7.445, 2.917, 10.625], [2.394, 7.352, 13.611], [2.35, 9.859, 3.946], [1.815, 12.787, 1.808], [12.84, 3.972, 0.449], [12.788, 13.32, 5.013], [6.846, 6.917, 1.235], [9.58, 7.277, 6.102], [13.295, 7.175, 11.244], [0.463, 5.572, 9.638]], "Si": [[7.424, 2.199, 8.455], [4.916, 7.542, 5.365], [11.089, 13.374, 13.596], [4.217, 3.002, 7.177], [2.394, 12.166, 3.913], [2.985, 4.647, 4.366], [4.534, 10.427, 3.62], [9.09, 6.835, 1.487], [12.44, 6.25, 8.231], [6.64, 5.519, 7.601], [3.875, 12.212, 0.904], [11.162, 2.434, 0.775], [13.346, 4.787, 5.206], [9.324, 7.463, 8.358], [0.027, 4.265, 2.551], [10.976, 8.937, 6.777]]}}, "run_times": ["a learned potential's quench at 0.5 K/ps in LAMMPS, 4 melts to a run, 4 runs (400 atoms): 5,448 to 5,831 s each on 4 vCPUs (AMD EPYC).", "a learned potential's quench of 6 small cells in LAMMPS (79 atoms): 218 s on 4 vCPUs (AMD EPYC).", "r²SCAN-D3 relaxation, 6 runs (79 to 81 atoms): 152 to 1,314 s each on 16 vCPUs (AMD EPYC, Intel Xeon).", "r²SCAN-D3 single point, 6 runs (79 to 81 atoms): 7 to 18 s each on 16 vCPUs (AMD EPYC, Intel Xeon).", "HSE06 single point, 6 runs (79 to 81 atoms): 20 to 51 s each on 16 vCPUs (AMD EPYC, Intel Xeon)."]}